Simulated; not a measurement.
{"material": "amorphous Al₆₇Ta₂₆Si₇ oxide", "family": "silicate, aluminate and oxynitride glasses", "design": {"Al": 67, "Mg": 0, "Sr": 0, "La": 0, "Y": 0, "Sc": 0, "Ta": 26, "Ti": 0, "nitrogen": 0}, "nominal_atomic_percent": {"Al": 23.97, "Ta": 9.3, "Si": 2.5, "O": 64.22}, "method": "One small cell of this glass, which a learned potential quenched from the melt. r²SCAN in the DFT code relaxed the atoms without spin, in a cell whose volume the potential had set, and HSE06 was run on the result. A gap lies between a cell's highest filled and lowest empty levels at Γ, so tail and defect states count. The formation energy is from the elements' crystals and O₂ and N₂ molecules, with no correction. The quench is many orders of magnitude faster than any real melt's, and the glass has no hydrogen or pores, so a deposited film may be denser or lighter. This composition may crystallise or unmix when it is really melted.", "check_against_measurements": "None of these values has been checked against measurements.", "atoms_in_the_cell": {"Al": 19, "O": 50, "Si": 2, "Ta": 7}, "shows_crystalline_order": false, "formation_energy_ev_per_atom": -3.027, "r2scan_gap_ev": 3.52, "hse06_gap_ev": 4.697, "relaxation": {"converged": true, "steps": 8, "energy_change_ev": -0.202, "largest_force_left_ev_per_angstrom": 0.039}, "structure_from_the_learned_potential": {"cubic_cell_side_angstrom": 9.991, "positions_angstrom": {"Al": [[6.802, 7.519, 0.676], [9.063, 5.435, 9.661], [0.826, 1.912, 6.874], [7.638, 3.807, 1.936], [4.501, 7.878, 5.397], [2.458, 3.127, 2.764], [1.943, 3.718, 9.521], [4.788, 0.811, 3.804], [2.888, 5.536, 4.82], [0.535, 1.021, 4.026], [6.67, 4.675, 8.98], [4.739, 5.909, 2.643], [2.642, 7.571, 0.754], [7.09, 8.114, 3.584], [9.806, 7.062, 4.756], [3.047, 0.167, 6.163], [4.388, 6.06, 9.321], [7.417, 1.26, 5.201], [7.022, 0.57, 2.21]], "O": [[3.339, 1.596, 2.999], [7.795, 3.149, 4.829], [2.491, 2.692, 0.934], [0.796, 7.163, 7.997], [7.993, 7.985, 7.342], [3.381, 4.23, 5.998], [6.209, 8.779, 9.415], [3.145, 7.314, 8.986], [3.823, 6.365, 1.156], [3.964, 9.522, 4.737], [8.67, 5.821, 5.422], [9.776, 0.696, 7.559], [5.693, 3.462, 8.143], [6.851, 0.755, 6.852], [5.611, 2.223, 4.609], [8.838, 7.712, 3.427], [2.043, 2.632, 8.064], [3.01, 6.959, 6.252], [3.287, 4.563, 3.254], [6.347, 7.602, 5.187], [4.616, 1.099, 9.404], [0.106, 3.328, 6.182], [5.999, 5.946, 0.071], [8.049, 5.373, 8.072], [8.514, 6.918, 0.53], [4.097, 6.69, 4.122], [5.528, 6.163, 7.71], [6.11, 7.222, 2.373], [7.84, 4.197, 0.254], [0.167, 8.387, 5.795], [2.949, 9.307, 0.922], [4.106, 1.395, 6.91], [5.256, 0.58, 2.004], [1.044, 5.691, 4.591], [1.686, 1.091, 5.494], [8.9, 4.545, 2.877], [0.894, 2.815, 3.569], [6.659, 9.973, 3.933], [0.425, 9.953, 2.561], [6.104, 4.895, 5.544], [7.674, 9.065, 1.625], [4.725, 8.807, 6.992], [9.839, 9.096, 9.685], [1.123, 7.348, 1.529], [3.452, 4.534, 8.963], [2.181, 9.214, 7.401], [0.605, 4.706, 9.732], [6.103, 4.385, 2.924], [9.028, 0.91, 4.804], [7.627, 2.107, 2.052]], "Si": [[2.309, 7.597, 7.588], [6.294, 3.738, 4.463]], "Ta": [[5.645, 9.981, 8.069], [9.629, 4.172, 4.584], [3.938, 3.248, 7.435], [9.673, 8.543, 1.491], [9.693, 8.807, 7.622], [3.645, 0.984, 1.02], [7.062, 6.357, 6.604]]}}, "structure_relaxed_by_dft": {"cubic_cell_side_angstrom": 9.991, "positions_angstrom": {"Al": [[6.829, 7.523, 0.659], [9.066, 5.45, 9.667], [0.79, 1.893, 6.873], [7.662, 3.785, 1.957], [4.526, 7.864, 5.407], [2.449, 3.121, 2.777], [1.916, 3.709, 9.527], [4.802, 0.801, 3.806], [2.886, 5.536, 4.812], [0.53, 1.032, 4.027], [6.712, 4.602, 9.019], [4.759, 5.906, 2.648], [2.63, 7.566, 0.757], [7.117, 8.115, 3.55], [9.815, 7.068, 4.742], [3.04, 0.167, 6.172], [4.38, 6.056, 9.309], [7.426, 1.26, 5.2], [6.995, 0.55, 2.186]], "O": [[3.358, 1.602, 2.994], [7.816, 3.151, 4.809], [2.48, 2.691, 0.95], [0.814, 7.155, 8.002], [8.02, 7.958, 7.337], [3.378, 4.223, 6.009], [6.221, 8.819, 9.39], [3.153, 7.323, 8.99], [3.821, 6.355, 1.155], [3.96, 9.517, 4.75], [8.681, 5.82, 5.41], [9.761, 0.667, 7.555], [5.658, 3.518, 8.134], [6.847, 0.753, 6.863], [5.609, 2.23, 4.609], [8.862, 7.726, 3.418], [2.027, 2.622, 8.078], [3.018, 6.974, 6.259], [3.302, 4.555, 3.257], [6.363, 7.608, 5.165], [4.607, 1.152, 9.436], [0.097, 3.319, 6.187], [5.997, 5.925, 0.004], [8.015, 5.376, 8.083], [8.523, 6.919, 0.524], [4.095, 6.689, 4.119], [5.478, 6.299, 7.639], [6.115, 7.193, 2.357], [7.868, 4.173, 0.274], [0.217, 8.377, 5.786], [2.899, 9.328, 0.888], [4.116, 1.393, 6.926], [5.221, 0.518, 1.998], [1.06, 5.703, 4.574], [1.688, 1.092, 5.502], [8.929, 4.521, 2.878], [0.903, 2.827, 3.594], [6.645, 9.987, 3.919], [0.432, 9.989, 2.548], [6.114, 4.875, 5.565], [7.664, 9.044, 1.639], [4.713, 8.839, 7.006], [9.865, 9.067, 9.692], [1.129, 7.35, 1.563], [3.429, 4.528, 8.971], [2.165, 9.222, 7.408], [0.601, 4.711, 9.772], [6.116, 4.388, 2.934], [9.034, 0.887, 4.817], [7.566, 2.093, 2.037]], "Si": [[2.311, 7.608, 7.592], [6.311, 3.733, 4.464]], "Ta": [[5.623, 0.027, 8.064], [9.627, 4.2, 4.601], [3.912, 3.244, 7.451], [9.697, 8.567, 1.481], [9.708, 8.788, 7.586], [3.623, 0.983, 1.032], [7.028, 6.347, 6.612]]}}, "run_times": ["a learned potential's quench at 7 K/ps in LAMMPS, 4 melts to a run, 4 runs (397 to 402 atoms): 3,402 to 3,437 s each on 4 vCPUs (AMD EPYC).", "a learned potential's quench of 6 small cells in LAMMPS (78 atoms): 294 s on 4 vCPUs (AMD EPYC).", "r²SCAN relaxation, 6 runs (78 to 79 atoms): 15 to 103 s each on 16 vCPUs (AMD EPYC).", "r²SCAN single point, 6 runs (78 to 79 atoms): 5 to 10 s each on 16 vCPUs (AMD EPYC, Intel Xeon).", "HSE06 single point, 6 runs (78 to 79 atoms): 15 to 30 s each on 16 vCPUs (AMD EPYC)."]}